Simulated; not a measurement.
{"series": "Grain boundaries in CoAl (CsCl type): symmetric tilt about [-111]", "what_changes": "the tilt angle, which is 0° on (110)", "about": "These values are gathered from the members' own records, and the series may have further members that aren't given here. A pair of members is compared in the methods that have both. The methods disagree on it if two put it in opposite orders, each by more than any stated margin, and it's otherwise too close to tell if one is within that margin. Signs are counted likewise. A percentage is null where the mean size is within the margin. Agreement between methods doesn't show that they're right.", "quantities": [{"quantity": "the boundary's energy, in J/m²"}, {"quantity": "the work of separation, in J/m²"}, {"quantity": "the excess volume, in Å³/Å²", "methods_and_checks": ["DFT at 0 K in the DFT code, on the lowest form that a search with potentials found, but for any that was set aside. The boundary has the crystal's own composition. The parted faces keep the boundary's repeat, with no larger reconstruction, and may keep part of the boundary. A larger repeat or a further search may find a weaker cut. Our energies of conducting compounds' boundaries have no lab check, as we found no usable measurement."]}]}